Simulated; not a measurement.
{"reaction": "Ga(C2H5)2F + Zn(C2H5)2 → Ga(C2H5)3 + Zn(C2H5)F", "what": "Exchange of ligands in the gas: F on Ga changes places with C2H5 on the Zn of Zn(C2H5)2.", "about": "One reaction of two uncharged molecules in the gas. The first is a precursor for atomic layer or chemical vapour deposition, a fragment of one or the product of its earlier exchanges, and the other a co-reactant, etchant, by-product or radical that it may meet. Such reactions run where doses overlap, and are only analogues of those on a surface. The reaction was listed by rule, so the same pair may react faster in another way, and its molecules may never have been made. Each is taken as a monomer, though some, such as BH3 and many of Al's, dimerise. Formulas show which atoms are joined, and no multiple bonds.", "method": {"program": "PySCF 2.15.1, in Gaussian basis sets with density fitting. Elements beyond Kr have scalar-relativistic core potentials, and lighter ones no relativity.", "search": "The learned potential OrbMol-v2 searched each molecule's shapes, conformers and spins. It sought the path from random guesses with the bonds half made, and by drawing the free molecules together, and followed each saddle down on both sides. Isomers of one complex are taken to interconvert freely.", "structures": "The lowest few forms of each molecule and the lowest path's saddles were relaxed in ωB97X-D3(BJ), in def2-TZVP with def2-SVP on C and H. So were that path's intermediates, and the reactants' complex and the deepest one where the potential binds them by over 34 kJ/mol, in one whole spin. That functional also gave the harmonic vibrations (by finite differences), the dipoles, the Mayer bond orders and the Hirshfeld charges, whose free atoms are spherical, spin-restricted Hartree–Fock ones.", "energies": "Single points on those structures in def2-TZVPD, with no counterpoise correction. ωB97M-V is the main method, and each molecule has the spin that is lowest in it. Open shells are unrestricted, and so is a singlet saddle, pair's complex or molecule with a partly filled d shell, where ωB97X-D3(BJ) finds that lower. Those states were tested for stability only in that functional, from which the others start. The d⁰ molecules of Cr, Ru and Os were tested too, unless a doubt says otherwise, but are taken as open shells only where all four functionals prefer that by 8 kJ/mol or more, since exact exchange favours it. Other singlet molecules are restricted and untested. r²SCAN has no exact exchange, and usually puts barriers too low. Spin–orbit coupling is left out, but for the levels of free O, OH and halogen atoms, which are from separate first-order PBE0 runs in our DFT code.", "CCSD(T)": "On restricted Hartree–Fock orbitals with a frozen core, in def2-TZVPP, plus MP2's change on going to def2-QZVPP. It isn't extrapolated to a complete basis. Transition metals' outer s and p shells, and the d shells of Ga to Br and In to I, are correlated in these valence bases with no counterpoise correction, which overbinds their saddles and complexes (by up to 26 kJ/mol, or 39%, in a few tests in MP2).", "thermal_terms": "Ideal gases at 1 bar, of rigid rotors with unscaled harmonic vibrations, each in one conformer. The entropy of modes under about 100 cm⁻¹ is damped by Grimme's formula. All the methods share these terms.", "rates": "Transition-state theory from the free reactants over each saddle, with Eckart's tunnelling. That is in series with their meeting, as hard spheres 5 Å across, and with the products' parting, by detailed balance with such a meeting (or for a single product, with its falling apart at kT/h). They're forward rates, in the limit of high pressure, with any complex in a steady state. An error of 10 kJ/mol changes one eightfold at 300 °C. The shared entropies' error can be tenfold too, and isn't in the spread."}, "known_errors": ["Against measurements on small molecules, ωB97M-V missed three of our five marks. Its reaction enthalpies are off by 7 kJ/mol on average (8%) in 27 cases with no transition metal, which passed, and by 20 (24%) in 14 with one, which missed. Its 16 rates of abstraction are off threefold on average, which passed. Its 12 other rates are off twentyfold, and their changes between like cases by 106%, which missed. The worst are its only two of transition metals: Ti(NMe2)4 with NH3 is ten million times too slow, for no known reason, and Fe(CO)4 with H2, which changes spin, 20,000 times too fast. Its 20 activation energies are off by 7 kJ/mol (42%), which missed. In that order CCSD(T), which lacks that Ti case, is off by 6%, 16%, elevenfold, eightfold and 21%. Four more cases have no calculated rate. Nearly all the rates are of silanes and germanes, and none is of Mo, W, Ru, Rh or Ir, nor of an exchange between centres, a silylation, an addition to an oxo or a transfer of O.", "In 47 random cases with a rate, most of them small, a separate search from other random starts gave one over ten times higher in 1 (2%), by 300,000 times, and over ten times lower in 2.", "DFT refines only the potential's lowest saddle for a stage, unless that fails. "], "molecules": {"Ga(C2H5)2F": {"spin": "singlet", "reacting_bonds": ["Ga–F 1.78 Å, order 0.91"], "charges_e": ["Ga +0.57"], "dipole_D": 2.78, "symmetry_number": 2}, "Zn(C2H5)2": {"spin": "singlet", "reacting_bonds": ["Zn–C 1.96 Å, order 0.97"], "charges_e": ["Zn +0.48"], "dipole_D": 0.13, "symmetry_number": 2}, "Ga(C2H5)3": {"spin": "singlet", "reacting_bonds": ["Ga–C 1.98 Å, order 1.01"], "charges_e": ["Ga +0.50"], "dipole_D": 0.0, "symmetry_number": 3}, "Zn(C2H5)F": {"spin": "singlet", "reacting_bonds": ["Zn–F 1.76 Å, order 0.79"], "charges_e": ["Zn +0.56"], "dipole_D": 2.9, "symmetry_number": 1}}, "reaction_enthalpy_at_298_K_kJ_mol": {"ωB97M-V": 13.6, "PW6B95-D3(BJ)": 15.7, "PBE0-D3(BJ)": 13.3, "r²SCAN-D4": 15.5, "CCSD(T)": 15.2, "range": "2.4 kJ/mol, 16% of their mean size", "signs": "agree"}, "of_which_zero_point_kJ_mol": -0.4, "reaction_entropy_at_298_K_J_mol_K": -10.0, "ωB97M-V_reaction_free_energy_at_1_bar_kJ_mol": {"100 °C": 17.3, "200 °C": 18.3, "300 °C": 19.2, "400 °C": 20.2}, "paths": [{"whole_spin": "singlet", "tries": 100, "path": "The lowest found. A lower one may exist.", "stages": [{"no_barrier": "On the potential the free reactants can fall together into an intermediate with both the old and the new bonds with no barrier. ωB97X-D3(BJ) single points at 20 places on that approach, from +5 to -92 kJ/mol over those molecules in their lowest spins, show none over 4 kJ/mol, though one between two of them wouldn't show, and that functional and basis tend to bind more than ωB97M-V does."}, {"no_barrier": "On the potential the free products can fall together into an intermediate with both the old and the new bonds with no barrier. ωB97X-D3(BJ) single points at 23 places on that approach, from +4 to -91 kJ/mol over those molecules in their lowest spins, show none over 4 kJ/mol, though one between two of them wouldn't show, and that functional and basis tend to bind more than ωB97M-V does."}], "lowest_complexes_found": [{"what": "an intermediate with both the old and the new bonds", "enthalpy_over_the_free_reactants_at_298_K_kJ_mol": {"ωB97M-V": -69.1, "PW6B95-D3(BJ)": -67.6, "PBE0-D3(BJ)": -65.0, "r²SCAN-D4": -72.5, "range": "7.5 kJ/mol, 11% of their mean size", "signs": "agree"}, "entropy_at_298_K_J_mol_K": -195.9, "parting": ["Ga–F 1.94 Å, order 0.46", "Zn–C 2.14 Å, order 0.56"], "forming": ["Ga–C 2.23 Å, order 0.45", "Zn–F 2.00 Å, order 0.37"], "charge_on_the_first_reactants_atoms_e": -0.15}]}], "rates": {"no_saddle": "The methods enter only by the reaction's free energy, so their agreement says nothing of the rate's error.", "°C": [100, 200, 300, 400], "log10_rate_constant_cm3_per_molecule_and_s": {"ωB97M-V": [-12.0, -11.5, -11.2, -11.0], "PW6B95-D3(BJ)": [-12.3, -11.8, -11.4, -11.2], "PBE0-D3(BJ)": [-11.9, -11.5, -11.2, -11.0], "r²SCAN-D4": [-12.3, -11.7, -11.4, -11.2], "CCSD(T)": [-12.2, -11.7, -11.4, -11.1], "range": [0.4, 0.3, 0.2, 0.2]}, "ωB97M-V_log10_chance_per_collision": [-2.4, -2.0, -1.8, -1.6], "ωB97M-V_limited_at_300_°C_by": "the products' parting, so this is only a ceiling, and the need to line up can make the real rate far lower"}, "run_times": ["search over shapes, conformers and spins, with the learned potential OrbMol-v2, 4 runs (9 to 22 atoms): 17 to 60 s each on 4 vCPUs (AMD EPYC, Intel Xeon).", "ωB97X-D3(BJ) relaxations and vibrations, and single points in four functionals, in PySCF, 3 runs (15 to 22 atoms): 303 to 920 s each on 8 vCPUs (AMD EPYC).", "ωB97X-D3(BJ) relaxations and vibrations, and single points in four functionals, in PySCF (9 atoms): 162 s on 4 vCPUs (AMD EPYC).", "search for a reaction's path, with the learned potential OrbMol-v2 (31 atoms): 1,682 s on 16 vCPUs (AMD EPYC).", "ωB97X-D3(BJ) single points along a path, in PySCF, 2 runs (31 atoms): 565 to 879 s each on 16 vCPUs (AMD EPYC, Intel Xeon).", "ωB97X-D3(BJ) relaxation of a complex, its vibrations, and single points in four functionals, in PySCF, 2 runs (31 atoms): 3,298 to 3,553 s each on 16 vCPUs (AMD EPYC).", "CCSD(T) in a triple-zeta basis, and MP2 in that and a quadruple-zeta one, in PySCF, 2 runs (15 to 16 atoms): 1,568 to 1,970 s each on 16 vCPUs (AMD EPYC).", "CCSD(T) in a triple-zeta basis, and MP2 in that and a quadruple-zeta one, in PySCF (22 atoms): 4,328 s on 32 vCPUs (AMD EPYC).", "CCSD(T) in a triple-zeta basis, and MP2 in that and a quadruple-zeta one, in PySCF (9 atoms): 430 s on 8 vCPUs (AMD EPYC)."]}